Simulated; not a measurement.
{"subject": "Diffusion of Zn along the Σ5 (001) twist boundary of Cu (fcc)", "series": ["Solutes and the host's own atoms diffusing along the Σ5 (001) twist boundary of Cu (fcc), in which the moving element changes", "Diffusion of Zn along grain boundaries of Cu (fcc), in which the boundary changes", "Diffusion of Zn along the Σ5 (001) twist boundary of metals, in which the host changes"], "method": "Plane-wave PAW r²SCAN, at a cutoff of 450 eV, with no spin–orbit coupling, zero-point energy, tunnelling or entropy. The periodic cell has 150 sites and one defect, 8.0 Å from its images. Its size is fixed, as are the atoms at its second boundary, 14.6 Å away on one side and 12.8 Å on the other side. The perfect crystal's cell has 108 sites, and meshes that are about as dense. A learned potential proposed the defect's forms and the hops between them, some of several atoms at once, within about 4.5 Å of the boundary. An optimiser of ours then relaxed on r²SCAN's forces the forms that might be lowest, and the forms and saddles of the lowest routes, aiming at 0.03 eV/Å, on 6 k-points and with a Gaussian smearing of 0.25 eV. Those runs had no spin. Hops in which atoms pass from site to site in a ring round the cell were left out. Each relaxed hop was traced from end to end, in steps that move no atom by more than about 1 Å, so a short one may have no points but its ends and its top. No frequencies were calculated. Each energy is a single point on 33 k-points, with a search for lower electronic states, extrapolated from a smearing of 0.15 eV. There the program solves a few k-points and interpolates to the rest, and the search's trials take a coarser mesh. The other methods are such single points on r²SCAN's deciding structures, on 33 k-points, scaled to their own volume of Cu: PBEsol (360 eV, lengths × 0.9964) and RPBE (360 eV, lengths × 1.0269). Lengths, charges and moments are r²SCAN's. A route is a chain of hops that carries Zn on without end, at least partly along the named direction, and its migration barrier is its highest point over that defect's lowest form. A guest and its vacancy or extra atom travel together, within about half the cell's width, so routes on which they part are left out. Each activation energy counts from the lowest state in its own cell, so where the boundary binds the mover it can have a higher one than the crystal and still carry more. An activation energy adds the cost of forming that defect from the lowest state of Zn in the same cell, with the host's atoms taken from or given to the perfect crystal.", "known_errors": "In random cases without a gap, a second search, twice as hard and on another potential, changed the easiest direction's value by 0.03 eV on average (2% of the mean value), and by over 0.1 eV in 4 of 32, and the other direction's by 0.02 eV on average (1% of the mean value), and by over 0.1 eV in 3 of 32. In tests, mostly of metals' grain boundaries, a new search in a cell of about twice the area changed the easiest direction's value by 0.15 eV on average (8% of the mean value), and by over 0.1 eV in 7 of 12, and the other direction's by 0.13 eV on average (6% of the mean value), and by over 0.1 eV in 3 of 11. One ordered boundary or interface at 0 K isn't a real one, which is more disordered and has many routes.", "lab_check": "This sort missed its lab check, of activation energies in metals. Differences between guests in one metal were off by 0.41 eV, or 148% of their measured size. Differences between metals' self-diffusion were off by 0.50 eV, or 54% of their measured size. Most guests' measurements are of the triple product, which includes segregation, and were compared with the route's top over the guest in the perfect crystal. The median of three of our higher-energy boundaries stood for a polycrystal. Each was taken in its easiest direction, though a real polycrystal needs the harder ones too.", "clean_boundary": {"method": "r²SCAN", "crystal": "fcc", "sigma": 5, "disorientation_deg": 36.87, "energy_J_m2": 0.824, "excess_volume_A": 0.3, "work_of_separation_J_m2": 2.66, "roomiest_hole_radius_A": 1.87, "roomiest_hole_radius_in_the_bulk_A": 1.79, "repeat_in_coincidence_cells": 1, "found_by": "A search of 11,328 trials on interatomic potentials, ranked by the learned PET-MAD, varied the grains' slide, the boundary's number of atoms and its repeat, at the crystal's composition. r²SCAN relaxed the lowest candidates, and this is the lowest of those that ended soundly, or the simplest that ties with it. Another form lies within 3% of its energy."}, "in_the_perfect_crystal": [{"defect": "Zn on a site", "searched": {"PET-MAD": {"starts": 5, "forms": 1}, "r²SCAN": {"forms": 1}}, "forms": [{"form": "A", "Zn": {"neighbours_A": {"Cu": [2.54, 2.54, 2.54, 2.54, 2.54, 2.54, 2.54, 2.54, 2.54, 2.55, 2.55, 2.55]}, "next_atom_beyond_those_A": 3.58, "Voronoi_volume_A3": 11.6, "from_the_nearest_Cu_site_A": 0.0, "Bader_charge_e": 0.24}, "over_the_lowest_form_eV": {"r²SCAN": 0.0}}], "lowest_form_over_the_lowest_state_of_Zn_here_eV": {"r²SCAN": 0.0, "PBEsol": 0.0, "RPBE": 0.0}}, {"defect": "Zn in place of Cu, with one Cu vacancy", "searched": {"PET-MAD": {"starts": 20, "forms": 8, "paths": 21}, "r²SCAN": {"forms": 8, "paths": 2, "further_tops_looked_at": 9}}, "forms": [{"form": "A", "Zn": {"neighbours_A": {"Cu": [2.5, 2.51, 2.51, 2.51, 2.53, 2.53, 2.56, 2.56, 2.57, 2.57, 2.6]}, "next_atom_beyond_those_A": 3.5, "Voronoi_volume_A3": 12.6, "from_the_nearest_Cu_site_A": 0.07, "Bader_charge_e": 0.24}, "emptiest_Cu_site_before_it_was_emptied": {"neighbours_A": {"Cu": [2.53, 2.53, 2.53, 2.53, 2.53, 2.53, 2.53, 2.53, 2.53, 2.53, 2.53, 2.53]}, "next_atom_beyond_those_A": 3.58, "Voronoi_volume_A3": 11.4}, "nearest_atom_to_that_site_now_A": 2.46, "Zn_to_that_A": 2.46, "over_the_lowest_form_eV": {"r²SCAN": 0.0}}, {"form": "B", "Zn": {"neighbours_A": {"Cu": [2.54, 2.54, 2.54, 2.54, 2.54, 2.54, 2.55, 2.55, 2.55, 2.55, 2.55, 2.55]}, "next_atom_beyond_those_A": 3.58, "Voronoi_volume_A3": 11.7, "from_the_nearest_Cu_site_A": 0.0, "Bader_charge_e": 0.25}, "emptiest_Cu_site_before_it_was_emptied": {"neighbours_A": {"Cu": [2.53, 2.53, 2.53, 2.53, 2.53, 2.53, 2.53, 2.53, 2.53, 2.53, 2.53, 2.53]}, "next_atom_beyond_those_A": 3.58, "Voronoi_volume_A3": 11.4}, "nearest_atom_to_that_site_now_A": 2.49, "Zn_to_that_A": 7.58, "over_the_lowest_form_eV": {"r²SCAN": 0.06}}, {"form": "C", "Zn": {"neighbours_A": {"Cu": [2.53, 2.54, 2.54, 2.54, 2.54, 2.54, 2.55, 2.55, 2.55, 2.55, 2.55, 2.55]}, "next_atom_beyond_those_A": 3.57, "Voronoi_volume_A3": 11.7, "from_the_nearest_Cu_site_A": 0.01, "Bader_charge_e": 0.24}, "emptiest_Cu_site_before_it_was_emptied": {"neighbours_A": {"Cu": [2.53, 2.53, 2.53, 2.53, 2.53, 2.53, 2.53, 2.53, 2.53, 2.53, 2.53, 2.53]}, "next_atom_beyond_those_A": 3.58, "Voronoi_volume_A3": 11.4}, "nearest_atom_to_that_site_now_A": 2.49, "Zn_to_that_A": 4.37, "over_the_lowest_form_eV": {"r²SCAN": 0.07}}], "lowest_form_over_the_lowest_state_of_Zn_here_eV": {"r²SCAN": 1.09, "PBEsol": 1.18, "RPBE": 0.94}, "main_hops": [{"hop": 1, "between_forms": ["A", "A"], "atoms_that_move_A": [["Zn", 2.39]], "Zn_at_the_top": {"neighbours_A": {"Cu": [2.34, 2.35, 2.35, 2.35, 2.73, 2.73, 2.74, 2.74]}, "next_atom_beyond_those_A": 3.32, "Voronoi_volume_A3": 14.5, "Bader_charge_e": 0.32}, "top_over_its_two_ends_eV": {"r²SCAN": [0.59, 0.59]}, "top_over_the_lowest_form_eV": {"r²SCAN": 0.59}}, {"hop": 2, "between_forms": ["A", "C"], "atoms_that_move_A": [["Cu", 2.46]], "Cu_at_the_top": {"neighbours_A": {"Cu": [2.33, 2.34, 2.34, 2.34, 2.72, 2.72, 2.72, 2.72]}, "next_atom_beyond_those_A": 3.27, "Voronoi_volume_A3": 14.4, "Bader_charge_e": 0.08}, "top_over_its_two_ends_eV": {"r²SCAN": [0.81, 0.74]}, "top_over_the_lowest_form_eV": {"r²SCAN": 0.81}}], "lowest_route_in_any_direction": {"hops_in_a_repeat": 7, "repeat_A": 2.53, "highest_hop": 2, "migration_barrier_eV": {"r²SCAN": 0.81, "PBEsol": 0.82, "RPBE": 0.7}}}, {"defect": "Zn as an interstitial, or on a site beside an interstitial Cu atom", "not_calculated": "The learned potential put this defect's forms, and any routes that it found, over 1 eV above another's."}], "at_the_boundary": [{"defect": "Zn on a site", "searched": {"PET-MAD": {"starts": 36, "forms": 20}, "r²SCAN": {"forms": 11}}, "forms": [{"form": "A", "Zn": {"height_A": 0.88, "neighbours_A": {"Cu": [2.62, 2.63, 2.63, 2.63, 2.63, 2.63, 2.63, 2.64, 2.64, 2.64, 2.64, 2.64]}, "next_atom_beyond_those_A": 3.51, "Voronoi_volume_A3": 13.2, "from_the_nearest_Cu_site_A": 0.02, "Bader_charge_e": 0.26}, "over_the_lowest_form_eV": {"r²SCAN": 0.0}}, {"form": "B", "Zn": {"height_A": 0.84, "neighbours_A": {"Cu": [2.62, 2.62, 2.63, 2.63, 2.63, 2.63, 2.63, 2.63, 2.65, 2.65, 2.65, 2.66]}, "next_atom_beyond_those_A": 3.51, "Voronoi_volume_A3": 13.2, "from_the_nearest_Cu_site_A": 0.01, "Bader_charge_e": 0.27}, "over_the_lowest_form_eV": {"r²SCAN": 0.0}}, {"form": "C", "Zn": {"height_A": 1.07, "neighbours_A": {"Cu": [2.37, 2.49, 2.5, 2.51, 2.53, 2.54, 2.55, 2.57, 2.6, 2.64]}, "next_atom_beyond_those_A": 3.17, "Voronoi_volume_A3": 12.5, "from_the_nearest_Cu_site_A": 0.03, "Bader_charge_e": 0.23}, "over_the_lowest_form_eV": {"r²SCAN": 0.04}}], "lowest_form_over_the_lowest_state_of_Zn_here_eV": {"r²SCAN": 0.0, "PBEsol": 0.0, "RPBE": 0.0}}, {"defect": "Zn in place of Cu, with one Cu vacancy", "searched": {"PET-MAD": {"starts": 292, "forms": 289, "paths": 251}, "r²SCAN": {"forms": 78, "paths": 23, "further_tops_looked_at": 23}}, "forms": [{"form": "A", "Zn": {"height_A": 0.75, "neighbours_A": {"Cu": [2.41, 2.46, 2.46, 2.48, 2.53, 2.63, 2.64, 2.67, 2.7, 2.8]}, "next_atom_beyond_those_A": 3.45, "Voronoi_volume_A3": 13.6, "from_the_nearest_Cu_site_A": 1.13, "Bader_charge_e": 0.26}, "emptiest_Cu_site_before_it_was_emptied": {"height_A": 1.08, "neighbours_A": {"Cu": [2.35, 2.47, 2.47, 2.47, 2.5, 2.51, 2.52, 2.53, 2.6, 2.61]}, "next_atom_beyond_those_A": 3.19, "Voronoi_volume_A3": 12.2}, "nearest_atom_to_that_site_now_A": 1.46, "Zn_to_that_A": 1.46, "host_atoms_well_off_their_sites": 4, "over_the_lowest_form_eV": {"r²SCAN": 0.0}}, {"form": "B", "Zn": {"height_A": 0.8, "neighbours_A": {"Cu": [2.38, 2.47, 2.52, 2.56, 2.56, 2.59, 2.64, 2.69, 2.74, 2.75]}, "next_atom_beyond_those_A": 3.22, "Voronoi_volume_A3": 13.6, "from_the_nearest_Cu_site_A": 0.8, "Bader_charge_e": 0.24}, "emptiest_Cu_site_before_it_was_emptied": {"height_A": 1.08, "neighbours_A": {"Cu": [2.35, 2.47, 2.47, 2.47, 2.5, 2.51, 2.52, 2.53, 2.6, 2.61]}, "next_atom_beyond_those_A": 3.19, "Voronoi_volume_A3": 12.2}, "nearest_atom_to_that_site_now_A": 1.4, "Zn_to_that_A": 2.24, "host_atoms_well_off_their_sites": 4, "over_the_lowest_form_eV": {"r²SCAN": 0.0}}, {"form": "C", "Zn": {"height_A": 0.79, "neighbours_A": {"Cu": [2.38, 2.47, 2.52, 2.55, 2.56, 2.6, 2.63, 2.68, 2.74, 2.74]}, "next_atom_beyond_those_A": 3.25, "Voronoi_volume_A3": 13.5, "from_the_nearest_Cu_site_A": 0.82, "Bader_charge_e": 0.24}, "emptiest_Cu_site_before_it_was_emptied": {"height_A": 1.08, "neighbours_A": {"Cu": [2.35, 2.47, 2.47, 2.47, 2.51, 2.51, 2.52, 2.54, 2.61, 2.62]}, "next_atom_beyond_those_A": 3.17, "Voronoi_volume_A3": 12.2}, "nearest_atom_to_that_site_now_A": 1.43, "Zn_to_that_A": 2.23, "host_atoms_well_off_their_sites": 4, "over_the_lowest_form_eV": {"r²SCAN": 0.02}}, {"form": "D", "Zn": {"height_A": 0.96, "neighbours_A": {"Cu": [2.37, 2.47, 2.52, 2.55, 2.56, 2.59, 2.63, 2.7, 2.73, 2.76]}, "next_atom_beyond_those_A": 3.24, "Voronoi_volume_A3": 13.6, "from_the_nearest_Cu_site_A": 0.29, "Bader_charge_e": 0.24}, "emptiest_Cu_site_before_it_was_emptied": {"height_A": 1.08, "neighbours_A": {"Cu": [2.35, 2.47, 2.47, 2.47, 2.51, 2.51, 2.52, 2.53, 2.6, 2.61]}, "next_atom_beyond_those_A": 3.19, "Voronoi_volume_A3": 12.2}, "nearest_atom_to_that_site_now_A": 1.43, "Zn_to_that_A": 2.34, "host_atoms_well_off_their_sites": 1, "over_the_lowest_form_eV": {"r²SCAN": 0.02}}, {"form": "E", "Zn": {"height_A": 0.96, "neighbours_A": {"Cu": [2.37, 2.47, 2.52, 2.56, 2.56, 2.59, 2.64, 2.7, 2.74, 2.75]}, "next_atom_beyond_those_A": 3.24, "Voronoi_volume_A3": 13.6, "from_the_nearest_Cu_site_A": 0.3, "Bader_charge_e": 0.24}, "emptiest_Cu_site_before_it_was_emptied": {"height_A": 1.08, "neighbours_A": {"Cu": [2.35, 2.47, 2.47, 2.47, 2.51, 2.51, 2.52, 2.54, 2.61, 2.61]}, "next_atom_beyond_those_A": 3.16, "Voronoi_volume_A3": 12.2}, "nearest_atom_to_that_site_now_A": 1.45, "Zn_to_that_A": 2.33, "host_atoms_well_off_their_sites": 1, "over_the_lowest_form_eV": {"r²SCAN": 0.04}}], "lowest_form_over_the_lowest_state_of_Zn_here_eV": {"r²SCAN": 0.54, "PBEsol": 0.6, "RPBE": 0.45}, "main_hops": [{"hop": 1, "between_forms": ["one that isn't listed", "one that isn't listed"], "atoms_that_move_A": [["Cu", 1.9], ["Cu", 1.08], ["Zn", 0.98]], "Zn_at_the_top": {"height_A": 0.95, "neighbours_A": {"Cu": [2.38, 2.45, 2.49, 2.52, 2.54, 2.6, 2.62, 2.65, 2.69, 2.7, 2.83]}, "next_atom_beyond_those_A": 3.2, "Voronoi_volume_A3": 12.6, "Bader_charge_e": 0.22}, "top_over_the_lowest_form_eV": {"r²SCAN": 0.26}}, {"hop": 2, "between_forms": ["one that isn't listed", "one that isn't listed"], "atoms_that_move_A": [["Cu", 1.87], ["Cu", 1.01], ["Zn", 1.0]], "Zn_at_the_top": {"height_A": 0.95, "neighbours_A": {"Cu": [2.38, 2.45, 2.49, 2.52, 2.54, 2.6, 2.62, 2.66, 2.69, 2.71, 2.83]}, "next_atom_beyond_those_A": 3.2, "Voronoi_volume_A3": 12.6, "Bader_charge_e": 0.22}, "top_over_the_lowest_form_eV": {"r²SCAN": 0.26}}, {"hop": 3, "between_forms": ["E", "one that isn't listed"], "atoms_that_move_A": [["Cu", 1.93], ["Cu", 1.06], ["Cu", 1.01]], "Cu_at_the_top": {"height_A": 0.1, "neighbours_A": {"Cu": [2.51, 2.53, 2.56, 2.58, 2.59, 2.62, 2.73], "Zn": [2.53]}, "next_atom_beyond_those_A": 3.07, "Voronoi_volume_A3": 14.5, "Bader_charge_e": 0.06}, "top_over_the_lowest_form_eV": {"r²SCAN": 0.29}}, {"hop": 4, "between_forms": ["one that isn't listed", "D"], "atoms_that_move_A": [["Cu", 1.93], ["Cu", 1.31], ["Cu", 1.2]], "Cu_at_the_top": {"height_A": 0.1, "neighbours_A": {"Cu": [2.51, 2.52, 2.56, 2.59, 2.6, 2.62, 2.73], "Zn": [2.52]}, "next_atom_beyond_those_A": 3.06, "Voronoi_volume_A3": 14.5, "Bader_charge_e": 0.06}, "top_over_the_lowest_form_eV": {"r²SCAN": 0.29}}, {"hop": 5, "between_forms": ["one that isn't listed", "one that isn't listed"], "atoms_that_move_A": [["Cu", 1.89], ["Cu", 1.28], ["Zn", 1.16]], "Zn_at_the_top": {"height_A": 0.95, "neighbours_A": {"Cu": [2.37, 2.45, 2.49, 2.52, 2.54, 2.6, 2.62, 2.66, 2.7, 2.72, 2.83]}, "next_atom_beyond_those_A": 3.19, "Voronoi_volume_A3": 12.6, "Bader_charge_e": 0.22}, "top_over_the_lowest_form_eV": {"r²SCAN": 0.29}}, {"hop": 6, "between_forms": ["one that isn't listed", "one that isn't listed"], "atoms_that_move_A": [["Cu", 1.92], ["Cu", 1.11], ["Zn", 1.0]], "Zn_at_the_top": {"height_A": 0.95, "neighbours_A": {"Cu": [2.38, 2.45, 2.49, 2.52, 2.54, 2.6, 2.61, 2.65, 2.7, 2.71, 2.82]}, "next_atom_beyond_those_A": 3.19, "Voronoi_volume_A3": 12.6, "Bader_charge_e": 0.22}, "top_over_the_lowest_form_eV": {"r²SCAN": 0.29}}, {"hop": 7, "between_forms": ["C", "D"], "atoms_that_move_A": [["Zn", 2.11], ["Cu", 1.13], ["Cu", 1.13]], "Zn_at_the_top": {"height_A": 0.88, "neighbours_A": {"Cu": [2.33, 2.34, 2.42, 2.43, 2.63, 2.64, 2.68]}, "next_atom_beyond_those_A": 3.11, "Voronoi_volume_A3": 13.8, "Bader_charge_e": 0.26}, "top_over_its_two_ends_eV": {"r²SCAN": [0.34, 0.33]}, "top_over_the_lowest_form_eV": {"r²SCAN": 0.36}}, {"hop": 8, "between_forms": ["B", "E"], "atoms_that_move_A": [["Zn", 2.11], ["Cu", 1.16], ["Cu", 1.15]], "Zn_at_the_top": {"height_A": 0.89, "neighbours_A": {"Cu": [2.33, 2.34, 2.42, 2.43, 2.63, 2.65, 2.69]}, "next_atom_beyond_those_A": 3.11, "Voronoi_volume_A3": 13.8, "Bader_charge_e": 0.26}, "top_over_its_two_ends_eV": {"r²SCAN": [0.37, 0.33]}, "top_over_the_lowest_form_eV": {"r²SCAN": 0.37}}], "lowest_route_along_[310]": {"highest_hop": 8, "migration_barrier_eV": {"r²SCAN": 0.37, "PBEsol": 0.35, "RPBE": 0.31}}, "lowest_route_along_[-130]": {"hops_in_a_repeat": 11, "repeat_A": {"[310]": 0.0, "[-130]": 5.65}, "highest_hop": 7, "migration_barrier_eV": {"r²SCAN": 0.36, "PBEsol": 0.34, "RPBE": 0.29}}}, {"defect": "Zn as an interstitial, or on a site beside an interstitial Cu atom", "searched": {"PET-MAD": {"starts": 258, "forms": 256, "paths": 1458}, "r²SCAN": {"forms": 24, "paths": 14, "further_tops_looked_at": 28}}, "forms": [{"form": "A", "Zn": {"height_A": 0.9, "neighbours_A": {"Cu": [2.63, 2.63, 2.63, 2.63, 2.64, 2.64, 2.65, 2.65, 2.65, 2.66, 2.66, 2.66]}, "next_atom_beyond_those_A": 3.47, "Voronoi_volume_A3": 13.6, "from_the_nearest_Cu_site_A": 0.04, "Bader_charge_e": 0.29}, "Cu_atom_farthest_off_a_site": {"height_A": 0.89, "neighbours_A": {"Cu": [2.28, 2.32, 2.32, 2.4, 2.4, 2.49, 2.49, 2.6, 2.61]}, "next_atom_beyond_those_A": 3.04, "Voronoi_volume_A3": 11.5, "from_the_nearest_Cu_site_A": 1.15}, "Zn_to_that_A": 4.51, "host_atoms_well_off_their_sites": 6, "over_the_lowest_form_eV": {"r²SCAN": 0.0}}, {"form": "B", "Zn": {"height_A": 0.87, "neighbours_A": {"Cu": [2.59, 2.59, 2.62, 2.62, 2.63, 2.63, 2.64, 2.64, 2.66, 2.66, 2.67, 2.67]}, "next_atom_beyond_those_A": 3.51, "Voronoi_volume_A3": 13.3, "from_the_nearest_Cu_site_A": 0.02, "Bader_charge_e": 0.27}, "Cu_atom_farthest_off_a_site": {"height_A": 0.89, "neighbours_A": {"Cu": [2.28, 2.32, 2.32, 2.4, 2.4, 2.5, 2.5, 2.6, 2.6]}, "next_atom_beyond_those_A": 3.03, "Voronoi_volume_A3": 11.5, "from_the_nearest_Cu_site_A": 1.14}, "Zn_to_that_A": 3.73, "host_atoms_well_off_their_sites": 6, "over_the_lowest_form_eV": {"r²SCAN": 0.03}}, {"form": "C", "Zn": {"height_A": 0.68, "neighbours_A": {"Cu": [2.38, 2.42, 2.43, 2.44, 2.44, 2.51, 2.54, 2.59, 2.62, 2.74]}, "next_atom_beyond_those_A": 3.14, "Voronoi_volume_A3": 12.2, "from_the_nearest_Cu_site_A": 0.98, "Bader_charge_e": 0.22}, "Cu_atom_farthest_off_a_site": {"height_A": 0.88, "neighbours_A": {"Cu": [2.28, 2.32, 2.32, 2.4, 2.49, 2.5, 2.61, 2.62], "Zn": [2.43]}, "next_atom_beyond_those_A": 3.05, "Voronoi_volume_A3": 11.6, "from_the_nearest_Cu_site_A": 1.16}, "Zn_to_that_A": 2.43, "host_atoms_well_off_their_sites": 5, "over_the_lowest_form_eV": {"r²SCAN": 0.08}}, {"form": "D", "Zn": {"height_A": 0.64, "neighbours_A": {"Cu": [2.39, 2.42, 2.43, 2.49, 2.52, 2.54, 2.54, 2.55, 2.56, 2.63, 2.66]}, "next_atom_beyond_those_A": 3.39, "Voronoi_volume_A3": 11.9, "from_the_nearest_Cu_site_A": 1.09, "Bader_charge_e": 0.22}, "Cu_atom_farthest_off_a_site": {"height_A": 0.88, "neighbours_A": {"Cu": [2.28, 2.32, 2.32, 2.39, 2.39, 2.49, 2.49, 2.6, 2.62]}, "next_atom_beyond_those_A": 3.05, "Voronoi_volume_A3": 11.4, "from_the_nearest_Cu_site_A": 1.17}, "Zn_to_that_A": 4.63, "host_atoms_well_off_their_sites": 5, "over_the_lowest_form_eV": {"r²SCAN": 0.1}}, {"form": "E", "Zn": {"height_A": 0.89, "neighbours_A": {"Cu": [2.31, 2.34, 2.34, 2.41, 2.42, 2.51, 2.52, 2.62, 2.62]}, "next_atom_beyond_those_A": 3.05, "Voronoi_volume_A3": 11.7, "from_the_nearest_Cu_site_A": 1.14, "Bader_charge_e": 0.23}, "Cu_atom_farthest_off_a_site": {"height_A": 0.88, "neighbours_A": {"Zn": [2.31], "Cu": [2.32, 2.32, 2.39, 2.4, 2.48, 2.48, 2.62, 2.62]}, "next_atom_beyond_those_A": 3.06, "Voronoi_volume_A3": 11.5, "from_the_nearest_Cu_site_A": 1.17}, "Zn_to_that_A": 2.31, "host_atoms_well_off_their_sites": 5, "over_the_lowest_form_eV": {"r²SCAN": 0.14}}, {"form": "F", "Zn": {"height_A": 0.61, "neighbours_A": {"Cu": [2.3, 2.35, 2.39, 2.43, 2.43, 2.45, 2.51, 2.56, 2.59, 2.82, 2.99]}, "next_atom_beyond_those_A": 3.49, "Voronoi_volume_A3": 11.6, "from_the_nearest_Cu_site_A": 1.08, "Bader_charge_e": 0.18}, "Cu_atom_farthest_off_a_site": {"height_A": 0.53, "neighbours_A": {"Cu": [2.25, 2.34, 2.39, 2.4, 2.42, 2.44, 2.5, 2.64], "Zn": [2.3]}, "next_atom_beyond_those_A": 2.93, "Voronoi_volume_A3": 11.1, "from_the_nearest_Cu_site_A": 1.47}, "Zn_to_that_A": 2.3, "host_atoms_well_off_their_sites": 1, "over_the_lowest_form_eV": {"r²SCAN": 0.23}}, {"form": "G", "Zn": {"height_A": 1.2, "neighbours_A": {"Cu": [2.27, 2.35, 2.37, 2.37, 2.37, 2.41, 2.61, 2.66, 2.73]}, "next_atom_beyond_those_A": 2.98, "Voronoi_volume_A3": 11.7, "from_the_nearest_Cu_site_A": 0.7, "Bader_charge_e": 0.19}, "Cu_atom_farthest_off_a_site": {"height_A": 0.58, "neighbours_A": {"Zn": [2.27], "Cu": [2.27, 2.34, 2.38, 2.41, 2.43, 2.47, 2.52, 2.73]}, "next_atom_beyond_those_A": 2.87, "Voronoi_volume_A3": 11.2, "from_the_nearest_Cu_site_A": 1.4}, "Zn_to_that_A": 2.27, "host_atoms_well_off_their_sites": 2, "over_the_lowest_form_eV": {"r²SCAN": 0.25}}], "lowest_form_over_the_lowest_state_of_Zn_here_eV": {"r²SCAN": 0.65, "PBEsol": 0.68, "RPBE": 0.56}, "main_hops": [{"hop": 1, "between_forms": ["one that isn't listed", "G"], "atoms_that_move_A": [["Cu", 1.34], ["Zn", 0.92]], "Zn_at_the_top": {"height_A": 1.19, "neighbours_A": {"Cu": [2.3, 2.38, 2.39, 2.39, 2.41, 2.43, 2.5, 2.54, 2.57]}, "next_atom_beyond_those_A": 3.04, "Voronoi_volume_A3": 11.5, "Bader_charge_e": 0.19}, "top_over_the_lowest_form_eV": {"r²SCAN": 0.31}}, {"hop": 2, "between_forms": ["one that isn't listed", "one that isn't listed"], "atoms_that_move_A": [["Zn", 1.1], ["Cu", 0.88]], "Zn_at_the_top": {"height_A": 1.04, "neighbours_A": {"Cu": [2.3, 2.32, 2.33, 2.33, 2.45, 2.45, 2.5, 2.63]}, "next_atom_beyond_those_A": 3.02, "Voronoi_volume_A3": 11.7, "Bader_charge_e": 0.21}, "top_over_the_lowest_form_eV": {"r²SCAN": 0.32}}, {"hop": 3, "between_forms": ["E", "G"], "atoms_that_move_A": [["Zn", 1.09], ["Cu", 0.87]], "Zn_at_the_top": {"height_A": 1.04, "neighbours_A": {"Cu": [2.3, 2.32, 2.33, 2.33, 2.44, 2.45, 2.51, 2.63]}, "next_atom_beyond_those_A": 3.03, "Voronoi_volume_A3": 11.7, "Bader_charge_e": 0.21}, "top_over_its_two_ends_eV": {"r²SCAN": [0.18, 0.08]}, "top_over_the_lowest_form_eV": {"r²SCAN": 0.32}}, {"hop": 4, "between_forms": ["D", "F"], "atoms_that_move_A": [["Cu", 1.86], ["Cu", 1.66], ["Cu", 1.0], ["Cu", 0.94]], "Cu_at_the_top": {"height_A": 0.97, "neighbours_A": {"Zn": [2.28], "Cu": [2.29, 2.3, 2.33, 2.34, 2.53, 2.72, 2.72, 2.79, 2.89]}, "next_atom_beyond_those_A": 3.19, "Voronoi_volume_A3": 11.8, "Bader_charge_e": -0.06}, "top_over_its_two_ends_eV": {"r²SCAN": [0.22, 0.09]}, "top_over_the_lowest_form_eV": {"r²SCAN": 0.33}}], "lowest_route_along_[310]": {"hops_in_a_repeat": 14, "repeat_A": {"[310]": 5.65, "[-130]": 5.65}, "highest_hop": 4, "migration_barrier_eV": {"r²SCAN": 0.33, "PBEsol": 0.34, "RPBE": 0.3}}, "lowest_route_along_[-130]": {"hops_in_a_repeat": 14, "repeat_A": {"[310]": 5.65, "[-130]": 5.65}, "highest_hop": 4, "migration_barrier_eV": {"r²SCAN": 0.33, "PBEsol": 0.34, "RPBE": 0.3}}}], "result": {"in the perfect crystal": {"carried_in_r²SCAN_by": "Zn in place of Cu, with one Cu vacancy", "activation_energy_eV": {"r²SCAN": 1.91, "PBEsol": 2.01, "RPBE": 1.64}}, "along [310]": {"carried_in_r²SCAN_by": "Zn in place of Cu, with one Cu vacancy", "activation_energy_eV": {"r²SCAN": 0.91, "PBEsol": 0.95, "RPBE": 0.75}}, "along [-130]": {"carried_in_r²SCAN_by": "Zn in place of Cu, with one Cu vacancy", "activation_energy_eV": {"r²SCAN": 0.9, "PBEsol": 0.94, "RPBE": 0.74}}, "segregation_energy_eV_negative_if_bound": {"r²SCAN": -0.12, "PBEsol": -0.13, "RPBE": -0.11}, "easiest_top_over_the_lowest_state_in_the_perfect_crystal_eV": {"r²SCAN": 0.78, "PBEsol": 0.81, "RPBE": 0.63}, "easiest_direction_less_the_perfect_crystal_eV": {"r²SCAN": -1.01, "PBEsol": -1.07, "RPBE": -0.9}, "agreement": "The methods agree on the sign. In r²SCAN, PBEsol and RPBE the activation energy is lower along the boundary. They span 0.17 eV, or 16% of the largest.", "with_the_segregation_energy_counted": {"about": "That difference plus the segregation energy is the change in the activation energy of the flux of Zn, while it's dilute and in equilibrium with the perfect crystal. A strongly bound one soon fills its sites, and then gains less.", "easiest_direction_less_the_perfect_crystal_eV": {"r²SCAN": -1.13, "PBEsol": -1.2, "RPBE": -1.01}, "agreement": "The methods agree on the sign. In r²SCAN, PBEsol and RPBE that flux has a lower activation energy along the boundary. They span 0.19 eV, or 16% of the largest."}, "log10_rates": {"about": "The common logarithm of (kT/h) exp(−E/kT), per second, with that activation energy as E. The prefactor is assumed, and entropies and correlation are left out, so it may be off by a few powers of ten.", "at_100_C": {"easiest direction": {"r²SCAN": 0.7, "PBEsol": 0.2, "RPBE": 2.9, "spread": 2.7}, "perfect crystal": {"r²SCAN": -12.9, "PBEsol": -14.3, "RPBE": -9.3, "spread": 5.0}}, "at_400_C": {"easiest direction": {"r²SCAN": 6.4, "PBEsol": 6.1, "RPBE": 7.6, "spread": 1.5}, "perfect crystal": {"r²SCAN": -1.2, "PBEsol": -1.9, "RPBE": 0.9, "spread": 2.8}}}}, "structures": {"of": "Zn in place of Cu, with one Cu vacancy, at the boundary, relaxed in r²SCAN", "cell_A": [[5.6536, 5.6536, 0.0], [-5.6536, 5.6536, 0.0], [-2.8221, -0.5261, 27.4167]], "boundary_at_z_A": 13.71, "symbols": "Cu Cu Cu Cu Cu Cu Cu Cu Cu Cu Cu Cu Cu Cu Cu Cu Cu Cu Cu Cu Cu Cu Cu Cu Cu Cu Cu Cu Cu Cu Cu Cu Cu Cu Cu Cu Cu Cu Cu Cu Cu Cu Cu Cu Cu Cu Cu Cu Cu Cu Cu Cu Cu Cu Cu Cu Cu Cu Cu Cu Cu Cu Cu Cu Cu Cu Cu Cu Cu Cu Cu Cu Cu Cu Cu Cu Cu Cu Cu Cu Cu Cu Cu Cu Cu Cu Cu Cu Cu Cu Cu Cu Cu Cu Cu Cu Cu Cu Cu Cu Cu Cu Cu Cu Cu Cu Cu Cu Cu Cu Cu Cu Cu Cu Cu Cu Cu Cu Cu Cu Cu Cu Cu Cu Cu Cu Cu Cu Cu Cu Cu Cu Cu Cu Cu Cu Cu Cu Cu Cu Cu Cu Cu Cu Cu Cu Cu Cu Zn", "lowest_form_A": [[1.96, 0.35, 0.18], [5.44, 4.82, 0.18], [0.78, 2.52, 0.18], [4.26, 1.34, 0.19], [-1.39, 2.63, 25.44], [-0.22, 4.8, 25.44], [0.78, 1.45, 25.44], [1.96, 3.62, 25.45], [-2.54, 0.31, 25.66], [0.28, 3.14, 27.38], [1.96, 6.0, 0.18], [5.44, 10.48, 0.18], [0.78, 8.18, 0.18], [4.26, 7.0, 0.19], [-1.39, 8.29, 25.44], [-0.22, 10.46, 25.44], [0.78, 7.11, 25.44], [1.96, 9.28, 25.45], [-2.54, 5.96, 25.66], [0.28, 8.8, 27.38], [1.44, 4.21, 1.92], [2.56, 1.98, 1.93], [3.67, 5.32, 1.92], [4.79, 3.1, 1.93], [0.29, 0.82, 1.99], [-0.27, 4.75, 3.73], [4.24, 1.37, 3.73], [0.86, 2.5, 3.74], [2.0, 0.23, 3.74], [3.12, 3.63, 3.74], [0.3, 0.78, 5.52], [2.56, 1.91, 5.54], [4.82, 3.04, 5.53], [1.43, 4.17, 5.53], [3.69, 5.3, 5.53], [4.27, 1.33, 7.32], [1.99, 0.19, 7.33], [0.87, 2.45, 7.33], [3.14, 3.58, 7.33], [-0.26, 4.72, 7.32], [2.59, 1.86, 9.1], [3.7, 5.25, 9.14], [1.44, 4.13, 9.13], [-0.83, 3.0, 9.09], [0.3, 0.72, 9.13], [-0.25, 4.65, 10.87], [3.11, 3.48, 10.87], [0.86, 2.33, 10.9], [2.1, 0.2, 10.88], [4.3, 1.3, 11.03], [3.61, 4.47, 12.95], [4.86, 6.64, 13.02], [2.55, 2.01, 12.82], [-0.32, 5.01, 14.76], [0.85, 1.58, 14.72], [1.97, 3.83, 14.71], [3.06, 0.43, 14.77], [-1.45, 2.73, 14.67], [1.38, -0.17, 16.51], [0.26, 3.25, 16.51], [-0.87, 0.99, 16.5], [3.64, 4.37, 16.53], [2.51, 2.11, 16.54], [3.08, 0.39, 18.31], [0.82, 1.52, 18.31], [1.95, 3.78, 18.32], [-1.42, 2.66, 18.32], [-0.3, 4.91, 18.31], [2.53, 2.06, 20.1], [-1.99, 4.33, 20.1], [1.4, -0.2, 20.1], [-0.86, 0.94, 20.11], [0.27, 3.2, 20.12], [3.1, 0.35, 21.89], [1.98, 3.74, 21.9], [0.84, 1.47, 21.9], [-1.43, 2.61, 21.9], [-0.29, 4.88, 21.9], [0.28, 3.15, 23.64], [-0.88, 0.88, 23.7], [-1.99, 4.31, 23.71], [1.43, -0.23, 23.71], [2.55, 2.0, 23.7], [1.44, 9.86, 1.92], [2.56, 7.63, 1.93], [3.67, 10.98, 1.92], [4.79, 8.75, 1.93], [0.29, 6.48, 1.99], [-0.27, 10.41, 3.73], [4.24, 7.02, 3.74], [0.86, 8.16, 3.73], [2.0, 5.89, 3.74], [3.12, 9.28, 3.75], [0.3, 6.44, 5.52], [2.56, 7.57, 5.54], [4.82, 8.69, 5.54], [1.42, 9.83, 5.53], [3.69, 10.96, 5.54], [4.26, 6.97, 7.32], [2.0, 5.84, 7.32], [0.86, 8.11, 7.33], [3.12, 9.25, 7.33], [-0.27, 10.36, 7.33], [2.55, 7.52, 9.08], [3.72, 10.93, 9.11], [1.42, 9.8, 9.15], [-0.81, 8.66, 9.17], [0.31, 6.38, 9.14], [-0.27, 10.42, 11.07], [3.1, 9.22, 10.9], [0.92, 8.03, 10.89], [2.08, 5.76, 11.02], [4.18, 7.01, 10.83], [1.32, 11.06, 13.03], [0.14, 8.81, 12.98], [0.33, 6.23, 12.69], [3.77, 10.62, 12.76], [2.5, 7.66, 12.82], [-0.34, 10.56, 14.77], [0.84, 7.23, 14.79], [1.99, 9.43, 14.68], [3.06, 6.11, 14.72], [-1.49, 8.3, 14.71], [1.4, 5.5, 16.53], [0.25, 8.89, 16.53], [-0.88, 6.64, 16.54], [3.64, 10.01, 16.52], [2.54, 7.77, 16.53], [3.1, 6.05, 18.31], [0.83, 7.18, 18.32], [1.96, 9.44, 18.32], [-1.43, 8.31, 18.32], [-0.3, 10.57, 18.31], [2.53, 7.72, 20.11], [-1.99, 9.98, 20.1], [1.4, 5.46, 20.1], [-0.86, 6.59, 20.1], [0.27, 8.85, 20.11], [3.1, 6.0, 21.89], [1.98, 9.4, 21.9], [0.84, 7.12, 21.9], [-1.43, 8.26, 21.9], [-0.29, 10.53, 21.9], [0.28, 8.81, 23.64], [-0.88, 6.54, 23.7], [-2.0, 9.96, 23.71], [1.43, 5.42, 23.7], [2.55, 7.65, 23.7], [0.26, 3.44, 12.96]], "top_of_the_easiest_route_A": [[1.96, 0.35, 0.18], [5.44, 4.82, 0.18], [0.78, 2.52, 0.18], [4.26, 1.34, 0.19], [-1.39, 2.63, 25.44], [-0.22, 4.8, 25.44], [0.78, 1.45, 25.44], [1.96, 3.62, 25.45], [-2.54, 0.31, 25.66], [0.28, 3.14, 27.38], [1.96, 6.0, 0.18], [5.44, 10.48, 0.18], [0.78, 8.18, 0.18], [4.26, 7.0, 0.19], [-1.39, 8.29, 25.44], [-0.22, 10.46, 25.44], [0.78, 7.11, 25.44], [1.96, 9.28, 25.45], [-2.54, 5.96, 25.66], [0.28, 8.8, 27.38], [1.44, 4.2, 1.92], [2.55, 1.97, 1.93], [3.66, 5.31, 1.92], [4.78, 3.09, 1.93], [0.28, 0.81, 1.99], [-0.29, 4.73, 3.73], [4.23, 1.35, 3.73], [0.85, 2.49, 3.73], [1.98, 0.22, 3.74], [3.11, 3.61, 3.74], [0.28, 0.75, 5.52], [2.54, 1.89, 5.53], [4.8, 3.02, 5.52], [1.41, 4.14, 5.53], [3.67, 5.27, 5.53], [4.25, 1.3, 7.32], [1.98, 0.16, 7.32], [0.84, 2.42, 7.33], [3.1, 3.56, 7.32], [-0.28, 4.68, 7.32], [2.56, 1.84, 9.1], [3.66, 5.2, 9.12], [1.39, 4.1, 9.14], [-0.86, 2.93, 9.12], [0.29, 0.67, 9.12], [-0.37, 4.64, 10.88], [3.09, 3.52, 10.9], [0.88, 2.31, 10.88], [2.1, 0.1, 10.88], [4.21, 1.3, 10.95], [1.14, 4.05, 12.66], [3.68, 4.78, 12.86], [2.59, 1.99, 12.83], [-0.23, 4.95, 14.68], [0.88, 1.66, 14.77], [2.09, 3.87, 14.78], [3.1, 0.46, 14.74], [-1.5, 2.8, 14.8], [1.4, -0.13, 16.51], [0.29, 3.29, 16.53], [-0.85, 1.04, 16.53], [3.68, 4.4, 16.57], [2.57, 2.13, 16.55], [3.1, 0.42, 18.33], [0.85, 1.55, 18.32], [1.98, 3.81, 18.33], [-1.42, 2.7, 18.32], [-0.28, 4.95, 18.32], [2.54, 2.09, 20.11], [-1.98, 4.35, 20.11], [1.41, -0.17, 20.11], [-0.85, 0.96, 20.11], [0.28, 3.22, 20.12], [3.11, 0.36, 21.9], [1.99, 3.76, 21.9], [0.85, 1.49, 21.9], [-1.42, 2.62, 21.91], [-0.28, 4.89, 21.91], [0.28, 3.16, 23.64], [-0.87, 0.89, 23.7], [-1.99, 4.32, 23.71], [1.44, -0.22, 23.71], [2.55, 2.01, 23.7], [1.44, 9.85, 1.92], [2.55, 7.62, 1.93], [3.66, 10.97, 1.92], [4.78, 8.74, 1.93], [0.28, 6.47, 1.99], [-0.28, 10.39, 3.73], [4.23, 7.0, 3.73], [0.85, 8.14, 3.73], [1.98, 5.87, 3.73], [3.11, 9.26, 3.74], [0.28, 6.41, 5.52], [2.54, 7.54, 5.53], [4.8, 8.66, 5.53], [1.41, 9.8, 5.53], [3.68, 10.93, 5.53], [4.24, 6.93, 7.32], [1.96, 5.8, 7.32], [0.84, 8.07, 7.32], [3.1, 9.19, 7.32], [-0.28, 10.33, 7.32], [2.52, 7.45, 9.1], [3.68, 10.87, 9.09], [1.41, 9.74, 9.12], [-0.84, 8.63, 9.14], [0.26, 6.35, 9.13], [-0.24, 10.32, 10.98], [3.09, 9.09, 10.88], [0.86, 8.02, 10.88], [1.95, 5.76, 11.03], [4.15, 6.82, 10.87], [1.14, 11.24, 13.0], [0.15, 8.92, 12.98], [0.12, 6.36, 12.68], [3.69, 10.42, 12.82], [2.49, 7.64, 12.83], [-0.36, 10.64, 14.77], [0.86, 7.26, 14.77], [1.95, 9.52, 14.64], [3.1, 6.18, 14.77], [-1.43, 8.33, 14.7], [1.42, 5.53, 16.53], [0.27, 8.92, 16.52], [-0.84, 6.65, 16.51], [3.66, 10.08, 16.54], [2.52, 7.82, 16.56], [3.11, 6.08, 18.32], [0.84, 7.2, 18.32], [1.97, 9.47, 18.33], [-1.41, 8.33, 18.33], [-0.28, 10.6, 18.32], [2.54, 7.74, 20.11], [-1.98, 10.0, 20.11], [1.41, 5.48, 20.11], [-0.85, 6.61, 20.12], [0.28, 8.87, 20.13], [3.11, 6.02, 21.89], [1.99, 9.41, 21.91], [0.85, 7.14, 21.9], [-1.42, 8.28, 21.91], [-0.28, 10.55, 21.91], [0.28, 8.82, 23.64], [-0.87, 6.54, 23.7], [-1.99, 9.97, 23.71], [1.44, 5.43, 23.71], [2.55, 7.66, 23.7], [-0.54, 2.01, 12.83]]}, "run_times": ["search for forms and paths on the learned potential PET-MAD, 27 runs (107 to 151 atoms): 2 to 2,328 s each on 8 vCPUs (AMD EPYC, Intel Xeon).", "search for forms and paths on the learned potential PET-MAD, 2 runs (149 to 151 atoms): 1,457 to 7,526 s each on 16 vCPUs (AMD EPYC).", "force constants on the learned potential PET-MAD, from which DFT's optimiser starts, 49 runs (149 to 151 atoms): 49 to 351 s each on 8 vCPUs (AMD EPYC, Intel Xeon).", "r²SCAN relaxations of forms, paths and saddles in the DFT code, 57 runs (149 to 151 atoms): 9 to 161 s each on one H100.", "r²SCAN single point, with a search for lower electronic states, in the DFT code, 27 runs (149 to 151 atoms): 49 to 69 s each on one H100.", "PBEsol stresses of the perfect crystal, for its lattice, in the DFT code (1 atoms): 4 s on 16 vCPUs (AMD EPYC).", "PBEsol single point, with a search for lower electronic states, in the DFT code, 10 runs (149 to 151 atoms): 24 to 33 s each on one H100.", "RPBE stresses of the perfect crystal, for its lattice, in the DFT code (1 atoms): 5 s on 16 vCPUs (AMD EPYC).", "RPBE single point, with a search for lower electronic states, in the DFT code, 10 runs (149 to 151 atoms): 26 to 36 s each on one H100.", "r²SCAN single point, with a search for lower electronic states, in the DFT code, 7 runs (107 to 150 atoms): 29 to 59 s each on one H200.", "PBEsol single point, with a search for lower electronic states, in the DFT code (150 atoms): 23 s on one H200.", "RPBE single point, with a search for lower electronic states, in the DFT code (150 atoms): 24 s on one H200.", "r²SCAN relaxations of forms, paths and saddles in the DFT code, 11 runs (107 to 108 atoms): 127 to 453 s each on 8 vCPUs (AMD EPYC, Intel Xeon).", "PBEsol single point, with a search for lower electronic states, in the DFT code, 5 runs (107 to 108 atoms): 311 to 593 s each on 8 vCPUs (AMD EPYC, Intel Xeon).", "RPBE single point, with a search for lower electronic states, in the DFT code, 5 runs (107 to 108 atoms): 339 to 633 s each on 8 vCPUs (AMD EPYC, Intel Xeon).", "r²SCAN single point, with a search for lower electronic states, in the DFT code (108 atoms): 371 s on 16 vCPUs (AMD EPYC)."]}